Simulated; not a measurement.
{"material": "F-43m BeSe(110) on I4₁/a SrWO₄(001)", "family": "junctions of semiconductors and insulators", "design": {"substrate": "SrWO4", "film": "BeSe", "fit": 1}, "method": "One abrupt interface between two stoichiometric slabs in vacuum, at 0 K, with the film strained to the substrate. Indices are on the axes of each space group's standard setting. Each crystal was relaxed beforehand in r²SCAN+rVV10 in VASP. The learned potential PET-MAD ranked its faces and endings, and with D3 chose the arrangement, and but for magnetic metals and some other magnets set the film's thinning and inner displacements and each slab's far face, which DFT holds as they are. r²SCAN+rVV10 in our DFT code (PAW, 480 eV, dipole correction) relaxed up to 6 Å on each side of the interface, and the same atoms of each slab alone, for up to three pairs of endings. The values are those of the pair with the highest work of separation less the cost of its two cuts, which is the potential's less what the bare slabs gain in DFT. Band edges are those of the unstrained bulk crystals in HSE06, plus any spin–orbit shift from r²SCAN in VASP, lined up by the atoms' potentials in each slab's middle, and followed to the interface along any field there.", "check_against_measurements": {"summary": "The valence offsets were compared with published measurements on 103 pairs, whatever face was measured, and the conduction offsets on 40, many of them derived from measured gaps. They were 0.91 and 0.93 eV off (root mean square). Half of the valence offsets were within 0.38 eV, but 19 missed by over 1 eV, and the worst by 3.9 eV. Sorted afterwards, those with a face that is said to be made neutral by a partly filled plane, or with a warning of a field, did no better than predicting no change, and those with a gap of over 6 eV were about 1.2 eV off. The work and the dipole are unchecked. About a fifth of the library was added after this comparison: most of its magnets, ordered alloys and semimetals, every crystal of over 24 atoms, and those with Pr, Nd or a noble gas.", "properties": {"valence offset": {"bar": "missed, with a mean error in a change of 0.92 eV, against a bar of 0.35 and 1.76 for predicting no change", "least_change_taken_as_resolved": "0.95 eV"}, "conduction offset": {"bar": "missed, with a mean error in a change of 0.70 eV, against a bar of 0.35 and 1.42 for predicting no change", "least_change_taken_as_resolved": "0.95 eV"}}}, "known_limit": "Our DFT code often warns that a k-mesh, which is shifted off Γ, lacks the crystal's symmetry. For 107 bulk crystals with that warning, the HSE06 gaps were within 0.1 eV of VASP's. Its effect on the slabs is untested.", "warnings": ["Nothing tests how far the two crystals would react in time, or whether this interface could be grown. Other faces, endings or oxygen contents can give very different values."], "caution": "Some of these results are doubtful; see the notes after them.", "substrate": {"formula": "SrWO4", "space_group": "I4_1/a", "lattice_lengths_A": [5.406, 5.406, 11.843], "face": "(001)", "cells_in_the_ending": 1, "outer_planes_before_relaxing": "O₂, SrW at 1.0 Å, O₂ at 2.0 Å, O₂ at 3.0 Å", "on_the_relaxed_bare_face": "each element's outermost atom lies at a depth of 0.0 Å for O, 0.9 Å for Sr and 1.0 Å for W", "hse06_gap_eV": 5.95, "r2scan_rvv10_gap_without_spin_orbit_coupling_eV": 4.91, "spin_orbit_coupling_included": true, "bare_ionisation_energy_eV": 8.27, "bare_electron_affinity_eV": 2.32}, "film": {"formula": "BeSe", "space_group": "F-43m", "lattice_lengths_A": [5.156, 5.156, 5.156], "face": "(110)", "cells_in_the_ending": 1, "outer_planes_before_relaxing": "BeSe, BeSe at 1.8 Å", "on_the_relaxed_bare_face": "each element's outermost atom lies at a depth of 0.0 Å for Se and 0.5 Å for Be", "note": "The lattice lengths are the unstrained crystal's, and the bare levels the strained film's.", "hse06_gap_eV": 3.34, "r2scan_rvv10_gap_without_spin_orbit_coupling_eV": 3.06, "spin_orbit_coupling_included": true, "bare_ionisation_energy_eV": 6.48, "bare_electron_affinity_eV": 3.14}, "fit": "3 cells of BeSe(110) on 2 of SrWO₄(001), with [001] along [100], in 58.5 Å² and 144 atoms; the film is strained by +4.9% and −1.1% in the plane and −1.1% along its normal", "values": {"valence_offset_eV": 3.45, "conduction_offset_eV": 0.83, "work_of_separation_J_per_m2": 0.56, "shortest_distance_across_A": 1.58, "interface_dipole_eV": 1.66, "alignment": "staggered (type II), with the lower conduction edge in SrWO₄ and the higher valence edge in BeSe"}, "standard_errors": {}, "definitions": {"valence_offset_eV": "The film's valence edge less the substrate's.", "conduction_offset_eV": "The film's conduction edge less the substrate's.", "work_of_separation_J_per_m2": "The energy to part the interface into two relaxed slabs, with the film still strained.", "shortest_distance_across_A": "The shortest distance between an atom of the substrate and one of the film.", "interface_dipole_eV": "How far joining raises the film's levels against the substrate's, from where a common vacuum level puts them."}, "search": ["the learned potential PET-MAD, with D3's dispersion, relaxed 32 placings, and has a work of separation of 0.63 J/m² for this one", "SrWO₄ ends, before relaxing and in one cell of its face, in O₂, SrW at 1.0 Å, O₂ at 2.0 Å, O₂ at 3.0 Å", "BeSe ends, before relaxing and in one cell of its face, in BeSe, BeSe at 1.8 Å"], "other_endings": [], "bonding": "shortest distance across 1.58 Å (Be–O, the film's atom first); contacts within 1.17 times their covalent radii and 0.7 Å of both atoms' shortest: Be–O 3.4 per nm² at 1.58–1.68 Å, Se–Sr 5.1 per nm² at 3.02–3.56 Å", "structure": {"cell_A": [[5.406, 0.0, 0.0], [0.0, 10.812, 0.0], [0.0, 0.0, 51.2]], "symbols": "O O Sr W O O O O Sr W O O O O Sr W O O O O Sr W O O O O Sr W O O O O Sr W O O O O Sr W O O O O Sr W O O O O Sr W O O O O Sr W O O O O Sr W O O O O Sr W O O O O Sr W O O O O Sr W O O Be Se Be Se Be Se Be Se Be Se Be Se Be Se Be Se Be Se Be Se Be Se Be Se Be Se Be Se Be Se Be Se Be Se Be Se Be Se Be Se Be Se Be Se Be Se Be Se Be Se Be Se Be Se Be Se Be Se Be Se", "substrate_atoms": 84, "positions_from_the_learned_potential_A": [[0.85, 4.23, 6.62], [4.55, 1.18, 6.63], [2.7, 2.7, 7.58], [5.4, 0.0, 7.62], [4.11, 4.53, 8.54], [1.29, 0.87, 8.54], [1.27, 3.52, 9.53], [4.13, 1.89, 9.53], [2.7, 5.41, 10.5], [5.4, 2.7, 10.49], [4.63, 3.96, 11.49], [0.78, 1.45, 11.49], [3.48, 1.43, 12.49], [1.93, 3.98, 12.49], [0.0, 0.0, 13.48], [2.7, 2.7, 13.48], [1.43, 1.93, 14.47], [3.98, 3.48, 14.47], [3.98, 0.78, 15.45], [1.43, 4.63, 15.45], [0.0, 2.7, 16.44], [2.7, 0.0, 16.44], [1.93, 1.27, 17.43], [3.48, 4.13, 17.43], [0.78, 4.13, 18.41], [4.63, 1.27, 18.41], [2.7, 2.7, 19.4], [0.0, 0.0, 19.4], [4.13, 4.63, 20.39], [1.27, 0.78, 20.39], [1.25, 3.48, 21.52], [4.21, 1.94, 21.5], [2.63, 5.42, 22.41], [0.01, 2.72, 22.55], [4.52, 4.04, 23.4], [0.88, 1.41, 23.46], [3.67, 1.49, 24.35], [1.6, 3.79, 24.43], [0.14, 10.73, 25.28], [2.67, 2.64, 25.3], [1.88, 1.56, 26.55], [3.72, 3.71, 26.14], [0.85, 9.64, 6.62], [4.55, 6.59, 6.63], [2.7, 8.11, 7.58], [5.4, 5.41, 7.62], [4.11, 9.94, 8.54], [1.29, 6.28, 8.54], [1.27, 8.92, 9.53], [4.13, 7.3, 9.53], [2.7, 0.0, 10.5], [5.4, 8.11, 10.49], [4.63, 9.36, 11.49], [0.78, 6.86, 11.49], [3.48, 6.84, 12.49], [1.93, 9.38, 12.49], [0.0, 5.41, 13.48], [2.7, 8.11, 13.48], [1.43, 7.33, 14.47], [3.98, 8.89, 14.47], [3.98, 6.18, 15.45], [1.43, 10.04, 15.45], [0.0, 8.11, 16.44], [2.7, 5.41, 16.44], [1.93, 6.68, 17.43], [3.48, 9.54, 17.43], [0.78, 9.54, 18.41], [4.63, 6.68, 18.41], [2.7, 8.11, 19.4], [0.0, 5.41, 19.4], [4.13, 10.04, 20.39], [1.27, 6.18, 20.39], [1.36, 8.85, 21.36], [4.04, 7.34, 21.4], [2.73, 0.01, 22.34], [5.4, 8.13, 22.26], [4.73, 9.47, 23.2], [0.59, 6.86, 23.35], [2.87, 6.49, 24.9], [2.21, 9.44, 24.49], [5.35, 5.48, 25.41], [2.99, 8.17, 25.5], [2.26, 8.37, 27.1], [4.72, 8.42, 25.68], [3.91, 3.23, 44.04], [2.87, 1.43, 44.58], [1.59, 1.43, 42.75], [0.24, 3.23, 42.71], [4.28, 3.23, 40.9], [2.93, 1.43, 40.91], [1.58, 1.43, 39.12], [0.23, 3.24, 39.12], [4.29, 3.24, 37.31], [2.93, 1.43, 37.31], [1.58, 1.43, 35.51], [0.23, 3.24, 35.51], [4.29, 3.24, 33.71], [2.93, 1.43, 33.71], [1.6, 1.43, 31.85], [0.22, 3.22, 31.93], [4.28, 3.19, 30.1], [2.92, 1.43, 30.0], [1.45, 1.46, 28.14], [0.23, 3.28, 28.36], [3.91, 6.83, 44.04], [2.87, 5.03, 44.58], [1.59, 5.03, 42.75], [0.24, 6.84, 42.71], [4.28, 6.84, 40.9], [2.93, 5.04, 40.91], [1.58, 5.04, 39.12], [0.23, 6.84, 39.12], [4.29, 6.84, 37.31], [2.93, 5.04, 37.31], [1.58, 5.04, 35.51], [0.23, 6.84, 35.51], [4.29, 6.84, 33.71], [2.93, 5.04, 33.71], [1.55, 5.03, 31.95], [0.23, 6.85, 31.94], [4.23, 6.86, 30.17], [2.96, 5.03, 30.19], [1.22, 5.04, 28.92], [0.12, 6.78, 28.39], [3.91, 10.44, 44.04], [2.87, 8.64, 44.58], [1.59, 8.64, 42.75], [0.24, 10.44, 42.71], [4.28, 10.44, 40.9], [2.93, 8.64, 40.91], [1.58, 8.64, 39.12], [0.23, 10.44, 39.12], [4.29, 10.44, 37.31], [2.93, 8.64, 37.31], [1.58, 8.64, 35.51], [0.23, 10.44, 35.51], [4.29, 10.44, 33.71], [2.93, 8.64, 33.71], [1.57, 8.66, 31.92], [0.22, 10.45, 31.91], [4.26, 10.46, 30.09], [2.91, 8.65, 30.15], [1.45, 8.58, 28.42], [0.18, 10.43, 28.32]], "relaxed_positions_A": [[0.85, 4.23, 6.62], [4.55, 1.18, 6.63], [2.7, 2.7, 7.58], [5.4, 0.0, 7.62], [4.11, 4.53, 8.54], [1.29, 0.87, 8.54], [1.27, 3.52, 9.53], [4.13, 1.89, 9.53], [2.7, 5.41, 10.5], [5.4, 2.7, 10.49], [4.63, 3.96, 11.49], [0.78, 1.45, 11.49], [3.48, 1.43, 12.49], [1.93, 3.98, 12.49], [0.0, 0.0, 13.48], [2.7, 2.7, 13.48], [1.43, 1.93, 14.47], [3.98, 3.48, 14.47], [3.98, 0.78, 15.45], [1.43, 4.63, 15.45], [0.0, 2.7, 16.44], [2.7, 0.0, 16.44], [1.93, 1.27, 17.43], [3.48, 4.13, 17.43], [0.78, 4.13, 18.41], [4.63, 1.27, 18.41], [2.7, 2.7, 19.4], [0.0, 0.0, 19.4], [4.13, 4.63, 20.39], [1.27, 0.78, 20.39], [1.24, 3.47, 21.49], [4.23, 1.94, 21.47], [2.62, 5.41, 22.44], [0.02, 2.72, 22.54], [4.51, 4.04, 23.37], [0.9, 1.4, 23.44], [3.69, 1.51, 24.29], [1.57, 3.77, 24.34], [0.15, 10.72, 25.27], [2.65, 2.62, 25.24], [1.86, 1.56, 26.5], [3.66, 3.72, 26.1], [0.85, 9.64, 6.62], [4.55, 6.59, 6.63], [2.7, 8.11, 7.58], [5.4, 5.41, 7.62], [4.11, 9.94, 8.54], [1.29, 6.28, 8.54], [1.27, 8.92, 9.53], [4.13, 7.3, 9.53], [2.7, 0.0, 10.5], [5.4, 8.11, 10.49], [4.63, 9.36, 11.49], [0.78, 6.86, 11.49], [3.48, 6.84, 12.49], [1.93, 9.38, 12.49], [0.0, 5.41, 13.48], [2.7, 8.11, 13.48], [1.43, 7.33, 14.47], [3.98, 8.89, 14.47], [3.98, 6.18, 15.45], [1.43, 10.04, 15.45], [0.0, 8.11, 16.44], [2.7, 5.41, 16.44], [1.93, 6.68, 17.43], [3.48, 9.54, 17.43], [0.78, 9.54, 18.41], [4.63, 6.68, 18.41], [2.7, 8.11, 19.4], [0.0, 5.41, 19.4], [4.13, 10.04, 20.39], [1.27, 6.18, 20.39], [1.35, 8.84, 21.33], [4.06, 7.34, 21.37], [2.74, 0.01, 22.35], [5.41, 8.12, 22.25], [4.74, 9.47, 23.18], [0.59, 6.85, 23.35], [2.9, 6.48, 24.86], [2.21, 9.41, 24.41], [5.33, 5.44, 25.43], [2.99, 8.17, 25.46], [2.24, 8.39, 27.04], [4.71, 8.45, 25.65], [3.86, 3.25, 44.0], [2.83, 1.45, 44.54], [1.54, 1.45, 42.72], [0.19, 3.25, 42.68], [4.23, 3.26, 40.86], [2.88, 1.45, 40.87], [1.54, 1.46, 39.08], [0.19, 3.26, 39.08], [4.24, 3.26, 37.28], [2.89, 1.46, 37.28], [1.54, 1.46, 35.48], [0.19, 3.26, 35.48], [4.24, 3.26, 33.67], [2.89, 1.46, 33.67], [1.56, 1.45, 31.82], [0.18, 3.24, 31.87], [4.25, 3.22, 30.05], [2.89, 1.46, 29.95], [1.44, 1.48, 28.12], [0.22, 3.32, 28.27], [3.86, 6.86, 44.0], [2.83, 5.05, 44.54], [1.54, 5.06, 42.72], [0.19, 6.86, 42.68], [4.23, 6.86, 40.86], [2.88, 5.06, 40.87], [1.54, 5.06, 39.08], [0.19, 6.86, 39.08], [4.24, 6.86, 37.28], [2.89, 5.06, 37.28], [1.54, 5.06, 35.48], [0.19, 6.86, 35.48], [4.24, 6.86, 33.67], [2.89, 5.06, 33.67], [1.52, 5.05, 31.92], [0.19, 6.87, 31.9], [4.2, 6.89, 30.13], [2.93, 5.05, 30.14], [1.21, 5.07, 28.89], [0.09, 6.8, 28.33], [3.86, 10.46, 44.0], [2.83, 8.66, 44.54], [1.54, 8.66, 42.72], [0.19, 10.46, 42.68], [4.23, 10.46, 40.86], [2.88, 8.66, 40.87], [1.54, 8.66, 39.08], [0.19, 10.47, 39.08], [4.24, 10.47, 37.28], [2.89, 8.66, 37.28], [1.54, 8.66, 35.48], [0.19, 10.47, 35.48], [4.24, 10.47, 33.67], [2.89, 8.66, 33.67], [1.53, 8.68, 31.89], [0.18, 10.48, 31.87], [4.23, 10.49, 30.05], [2.88, 8.67, 30.1], [1.43, 8.6, 28.38], [0.16, 10.46, 28.28]], "largest_force_eV_per_A": 0.058}, "notes_on_the_results": {"warnings": ["The joined cell has rearranged, moving an atom of O in SrWO₄ by 1.5 Å, and another search could end elsewhere."]}, "run_times": ["structure search with the learned potential PET-MAD and D3 (144 atoms): 321 s on 16 vCPUs (AMD EPYC).", "r²SCAN+rVV10 potentials and edges of a bulk crystal in our DFT code, 2 runs (2 to 12 atoms): 5 to 6 s each on 16 vCPUs (AMD EPYC, Intel Xeon).", "HSE06 band edges of a bulk crystal in our DFT code, 2 runs (2 to 12 atoms): 9 to 15 s each on 16 vCPUs (AMD EPYC, Intel Xeon).", "r²SCAN+rVV10 relaxation of a slab in our DFT code, 3 runs (60 to 144 atoms): 37 to 594 s each on 16 vCPUs (Intel Xeon).", "r²SCAN+rVV10 single point of a slab in our DFT code, 3 runs (60 to 144 atoms): 26 to 115 s each on 16 vCPUs (AMD EPYC, Intel Xeon)."]}